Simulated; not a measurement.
{"property": "segregation of a dopant, solute or vacancy to a planar fault", "host": "GaP", "host_structure": "zinc-blende", "fault": "antiphase boundary on (1 1 0)", "guest": "interstitial He, neutral", "series": ["Interstitials at the antiphase boundary on (1 1 0) in zinc-blende GaP"], "definition": "A segregation energy is that of the cell with the guest at a site, less that with it at the reference, 8.7 Å from the fault's middle. A negative one means that the fault binds the guest. The two elements change places across the boundary, so that as built like atoms bond, as many of each. As the clean fault relaxed, its two sides moved 0.4 Å sideways from the ideal structure's. The record is for this charge alone, which needn't be the stable one.", "method": "r²SCAN in VASP 6.6.1, with plane waves and PAW, in a fixed periodic cell of 216 sites, in which the faults lie 17 Å apart and the guest 10.9 Å from its images. The learned potential PET-MAD, which knows no charge, relaxed 39 starts, in the empty spheres and bonds near the fault and far from it. r²SCAN relaxed every atom from 9 starts, among them the potential's lowest forms, shaken and without symmetry. It took the PAW files P, Ga and He, and our own optimiser moved the atoms. Any Bader charges are critic2's, on VASP's grid, and any moments are within the PAW spheres. The plane waves had a cutoff of 520 eV, with Gaussian smearing of 0.01 eV, and energies are taken to zero width. The k-mesh was 2×2×1, shifted off Γ. Each final structure was run with and without spin, unless it had closed shells and a gap of over 0.4 eV, and the lower state kept. HSE06 and PBEsol repeated the main sites as single points on r²SCAN's structures, at 520 and 520 eV. The structures were scaled by 1.001 for PBEsol, which brings the pure host to that functional's own volume. HSE06 began from r²SCAN's spin, at the one k-point (¼, ¼, ¼) and with a coarser grid for the orbitals, and its energies add r²SCAN's change from those to its own mesh and grid. There is no spin–orbit coupling, and no vibration or temperature. Neighbours are listed out to 2.89 Å, or to 1.22 times the nearest one's distance if that is more. The clean fault's and the perfect crystal's values are from smaller cells, with their own meshes and cutoffs.", "known_errors": "No segregation energy has been checked against a measurement. Wider or longer cells moved ten guests' energies by 0.003 eV (3%) on average, and at most by 0.019. A search with about three times the starts, and harder shakes, changed one of 32 cases drawn at random by over 0.01 eV: an interstitial H, by 0.08. None of those guests had a lone pair. Any checks and tests that are quoted were made in another program, our DFT code, on like cells. On 33 cases in semiconductors, the two programs' segregation energies differed on average by 0.005 eV (2%) in r²SCAN and 0.004 (2%) in HSE06, and at most by 0.04 of 1.5 eV.", "relaxation_volume_at_the_reference_from_the_cell's_pressure_r2SCAN_ang3": 3.7, "clean_fault_r2SCAN": {"energy_mJ_per_m2": 569, "expansion_along_the_normal_ang": 0.016}, "perfect_crystal_r2SCAN": {"space_group": "F-43m (216)", "unstrained_cell_to_which_the_indices_refer": {"a_ang": 5.466, "b_ang": 5.466, "c_ang": 5.466, "alpha": 90.0, "beta": 90.0, "gamma": 90.0}, "unstrained_gap_on_its_own_denser_mesh_eV": 1.9}, "structures_r2SCAN": {"about": "The atoms are those nearest the guest, in Å from it, with z along the fault's normal.", "cell_ang": [[0.0, 10.933, 0.0], [-11.596, 0.0, 0.0], [0.0, 0.0, 34.819]], "at_a_height_of_-0.95_ang": ["He 0.000 0.000 0.000", "Ga 0.000 1.299 -1.983", "Ga 1.987 -1.355 0.032", "Ga -1.988 -1.356 0.030", "P 0.001 1.644 1.924", "Ga -1.956 0.213 1.883", "Ga 1.958 0.214 1.883", "P 0.001 2.736 -0.016", "P 0.000 -2.745 -0.005", "P -1.937 -0.090 -1.990", "P 1.938 -0.090 -1.990", "P 0.000 -3.836 1.915"], "at_the_reference": ["He 0.000 0.000 0.000", "Ga 0.000 1.385 -1.980", "Ga -1.968 -1.403 0.002", "Ga 0.001 1.384 1.983", "Ga 1.972 -1.402 0.000", "P 0.001 2.735 0.002", "P -1.939 -0.009 -1.931", "P -1.939 -0.009 1.934", "P 1.940 -0.008 -1.932", "P 1.941 -0.009 1.933", "P 0.002 -2.754 0.001"]}, "run_times": ["r²SCAN relaxation of the perfect crystal, in VASP (2 atoms): 101 s on 16 vCPUs (AMD EPYC).", "a search of a boundary's structures on the learned potential PET-MAD (36 atoms): 53 s on 16 vCPUs (AMD EPYC).", "r²SCAN relaxation of a fault, with single points of it and of the perfect crystal, in VASP (36 atoms): 2,203 s on 32 vCPUs (AMD EPYC).", "a search of a guest's sites and forms on the learned potential PET-MAD (216 atoms): 280 s on 16 vCPUs (AMD EPYC).", "r²SCAN runs of the wide cell without a guest, in VASP, 2 runs (216 atoms): 823 to 2,933 s each on 32 vCPUs (AMD EPYC).", "r²SCAN relaxation and single point of a guest at one site, in VASP, 9 runs (217 atoms): 3,575 to 6,348 s each on 32 vCPUs (AMD EPYC).", "HSE06 single points on r²SCAN's structures, in VASP, 3 runs (217 atoms): 4,914 to 5,651 s each on 32 vCPUs (AMD EPYC, Intel Xeon).", "PBEsol search for the perfect crystal's volume, in VASP (2 atoms): 11 s on 16 vCPUs (AMD EPYC).", "PBEsol single points on r²SCAN's structures, in VASP, 3 runs (217 atoms): 398 to 530 s each on 32 vCPUs (AMD EPYC)."]}